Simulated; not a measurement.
{"property": "how strain changes a point defect's energies", "host": "wurtzite GaN", "formula": "GaN", "defect": "Si on a site of N", "symbol": "Si_N", "method": "Plane-wave PAW DFT, in a supercell of 300 sites with one k-point at Γ, Gaussian smearing of 0.01 eV and no symmetry, at 0 K and without vibrations, dispersion or spin–orbit coupling. Each charge starts from its own lowest site, structure and spin, which a search of many sites, rebonded shapes and random moves had found in r²SCAN and HSE06, without strain. HSE06 relaxed the atoms to 0.005 eV/Å without strain, and to 0.01 at each strain of the series. DD-r²SCAN and r²SCAN each moved the atoms again, without strain. Each method has its own lattice and elastic constants, and its cutoff's middle is 510 eV in HSE06, 570 eV in DD-r²SCAN and 570 eV in r²SCAN. DD-r²SCAN is a dielectric-dependent global hybrid on r²SCAN, whose 18.4% of exact exchange is the inverse of r²SCAN's optical permittivity. G₀W₀ gives only the slope of the host's gap, on r²SCAN's orbitals and lattice and among 6×6×2 k-points, and warned that its gap or screening isn't converged. Each relaxed cell was searched for lower electronic states, with an open shell's net spin held. A strained one starts from the unstrained structure and magnetic order, so another form may come lower under strain. Dipoles come from the stress less the perfect supercell's, averaged over the defect's own symmetry. Charged formation energies have Kumagai and Oba's correction, with r²SCAN's static permittivity and its slope in the strain. Their dipoles take the band edge's own slope, in place of the program's estimated offset.", "known_error": "Against measurements, and as a share of their mean size, HSE06 missed the volumes of 12 dopants in Si, Ge, GaAs and diamond by 20% on average, the pressure shifts of 16 levels in Si, Ge, GaAs and InP by 19%, and the traceless dipoles of 6 defects in Si and diamond by 26%, with every clear sign right. Most of those levels' shifts are largely the band's own. No other host was checked, and so no oxide or nitride.", "definitions": "Strain and stress are positive in tension. The conventional cell's a lies along x and its b in the plane of x and y, and tensors are listed as xx, yy, zz, yz, xz and xy. The elastic dipole is minus the formation energy's slope in the strain, with the atoms' chemical potentials fixed. The relaxation volume is that energy's slope in the pressure, where 1 Å³ is 6.24 meV/GPa. It's the crystal's change of volume at a fixed number of sites. An atom's listed neighbours are only its nearest, and may leave out bonds that are over about a tenth longer. A charged defect's values depend on where its electrons go, and have the Fermi level tied to the valence band's top unless they name the conduction band. Where a strain splits either edge, dipoles and slopes take its mean, while the series takes the highest valence state and the lowest conduction one. Under biaxial strain the crystal is a film on the named plane with a free face, and under uniaxial stress a bar along the named direction with free sides, both by linear elasticity. Slopes are for the printed orientation under each equivalent plane or direction. The series takes at each sign the one that lowers the energy most, as if the defect could turn. Each charge is oriented and turned by itself, so the difference of two charges' printed slopes needn't be a level's. The values hold only for the printed form and its copies under the host's symmetry. Any form on an unlike site or along an unlike bond (basal instead of along c, or the reverse) wasn't strained, though it can lie close in energy and have slopes of the other sign.", "notes": ["By the search it can also take the charge +5, at which it wasn't strained."], "host_crystal": {"space_group": "P6_3mc", "a_b_c_Å": {"HSE06": [3.185, 3.185, 5.178], "DD-r²SCAN": [3.171, 3.171, 5.157], "r²SCAN": [3.184, 3.184, 5.184]}, "volume_per_atom_Å3": {"HSE06": 11.37, "DD-r²SCAN": 11.23, "r²SCAN": 11.38}, "bulk_modulus_GPa": {"HSE06": 199, "DD-r²SCAN": 209, "r²SCAN": 196}, "elastic_constants_in_HSE06_GPa": {"C11": 368, "C12": 134, "C13": 96, "C33": 402, "C44": 101, "C66": 117}, "band_gap_eV": {"HSE06": 3.22, "DD-r²SCAN": 3.81, "r²SCAN": 2.37}, "gap_under_pressure_meV_per_GPa": {"HSE06": 38.6, "DD-r²SCAN": 37.6, "r²SCAN": 35.7, "G₀W₀": 46.2}, "dipole_to_add_per_unit_charge_for_the_conduction_band_in_HSE06_eV": [5.9, 5.9, 11.2, 0.0, 0.0, 0.0]}, "states": [{"charge": 0, "net_spin_μB": 1, "structure_in_HSE06": {"point_group_within_0.04_Å": "m", "in_words": "One Si has 4 Ga at 2.22 to 2.31 Å, and lies on a site of N, which in the perfect crystal has 4 neighbours at a mean 1.95 Å. The host's other largest moves are Ga by 0.32 Å and Ga by 0.32 Å. The largest moments, in μB, are 0.34 on Si and 0.16 on Ga.", "nearest_atoms_Å": ["Si 0.00 0.00 0.00", "Ga 0.03 0.02 -2.22", "Ga 0.08 -2.07 0.80", "Ga -1.75 1.12 0.81", "Ga 1.86 1.09 0.82"]}, "Bader_charges_and_volumes_in_HSE06": "Si -0.46 e and 19.1 Å³; the perfect host's Ga +1.69 e and 9.1 Å³; the perfect host's N -1.69 e and 13.7 Å³", "elastic_dipole_eV": {"HSE06": [18.2, 21.4, 25.2, -0.3, -0.5, -2.8], "DD-r²SCAN": [18.8, 22.1, 26.1, -0.3, -0.4, -2.9], "r²SCAN": [17.9, 21.1, 24.6, 0.3, 0.6, -2.8]}, "relaxation_volume_Å3": {"HSE06": 17.4, "DD-r²SCAN": 17.2, "r²SCAN": 17.3}, "slopes_of_the_formation_energy": {"meV_per_%_of_biaxial_strain": {"(0 0 1)": {"HSE06": -275, "DD-r²SCAN": -282, "r²SCAN": -275}}, "meV_per_%_of_strain_under_uniaxial_stress": {"[1 0 0], [1 1 0]": {"HSE06": -72, "DD-r²SCAN": -73, "r²SCAN": -71}, "[0 1 0]": {"HSE06": -136, "DD-r²SCAN": -139, "r²SCAN": -136}}}}, {"charge": -1, "net_spin_μB": 0, "structure_in_HSE06": {"point_group_within_0.1_Å": "3m", "in_words": "One Si has 4 Ga at 2.19 to 2.21 Å, and lies on a site of N, which in the perfect crystal has 4 neighbours at a mean 1.95 Å.", "nearest_atoms_Å": ["Si 0.00 0.00 0.00", "Ga 1.79 -1.03 0.74", "Ga -1.79 -1.03 0.74", "Ga 0.00 2.06 0.74", "Ga 0.00 0.00 -2.21"]}, "Bader_charges_and_volumes_in_HSE06": "Si -0.38 e and 18.0 Å³", "elastic_dipole_eV": {"HSE06": [21.9, 21.9, 26.0, 0.0, 0.0, 0.0], "DD-r²SCAN": [22.6, 22.6, 26.9, 0.0, 0.0, 0.0], "r²SCAN": [21.3, 21.3, 25.6, 0.0, 0.0, 0.0]}, "relaxation_volume_Å3": {"HSE06": 18.7, "DD-r²SCAN": 18.4, "r²SCAN": 18.5}, "relaxation_volume_with_the_Fermi_level_at_the_conduction_band_Å3": {"HSE06": 12.6, "DD-r²SCAN": 12.4, "r²SCAN": 12.8}, "slopes_of_the_formation_energy": {"meV_per_%_of_biaxial_strain": {"(0 0 1)": {"HSE06": -313, "DD-r²SCAN": -321, "r²SCAN": -305}}, "meV_per_%_of_strain_under_uniaxial_stress": {"[1 0 0], [1 1 0], [0 1 0]": {"HSE06": -106, "DD-r²SCAN": -108, "r²SCAN": -103}}}}], "levels": [{"transition": "(0/-1)", "above_the_valence_band_eV": {"HSE06": 1.81, "DD-r²SCAN": 2.06, "r²SCAN": 1.34}, "growth_of_its_distance_from_the_valence_band_meV_per_GPa": {"HSE06": 8, "DD-r²SCAN": 8, "r²SCAN": 8}, "growth_of_its_distance_from_the_conduction_band_meV_per_GPa": {"HSE06": 30, "DD-r²SCAN": 30, "r²SCAN": 28}}], "agreement_of_the_methods": "Each of the defect's volumes and slopes has 3 methods. Of the 10 that aren't close to zero, they agree on every sign, and their range is a median 3% of the largest size. They agree on the order of the charges' volumes.", "series_in_HSE06": {"hydrostatic_pressure": {"volume_change_%": [-1.5, 0.0, 1.5], "pressure_GPa": [3.09, 0.0, -2.88], "band_gap_eV": [3.341, 3.225, 3.11], "charge_0": {"change_in_formation_energy_meV": [328, 0, -320], "mean_distance_from_Si_to_its_4_nearest_Ga_Å": [2.236, 2.246, 2.257]}, "charge_-1": {"change_in_formation_energy_meV": [352, 0, -346], "mean_distance_from_Si_to_its_4_nearest_Ga_Å": [2.189, 2.198, 2.207]}, "(0/-1)_above_the_valence_band_eV": [1.832, 1.807, 1.781]}, "biaxial_strain_on_(0 0 1)": {"strain_%": [-2.0, -1.0, 0.0, 1.0, 2.0], "stress_GPa": [-9.77, -4.71, 0.0, 4.37, 8.4], "volume_change_per_unit_strain": 1.52, "band_gap_eV": [3.321, 3.282, 3.225, 3.094, 2.944], "rise_of_the_valence_top_beyond_its_mean_slope_meV": [15, 4, 0, 62, 137], "charge_0": {"change_in_formation_energy_meV": [535, 272, 0, -316, -692], "mean_distance_from_Si_to_its_4_nearest_Ga_Å": [2.225, 2.235, 2.246, 2.26, 2.271]}, "charge_-1": {"change_in_formation_energy_meV": [618, 312, 0, -374, -757], "mean_distance_from_Si_to_its_4_nearest_Ga_Å": [2.179, 2.188, 2.198, 2.207, 2.218]}, "(0/-1)_above_the_valence_band_eV": [1.89, 1.847, 1.807, 1.749, 1.742]}, "uniaxial_stress_along_[1 0 0]_unless_another_is_named": {"strain_%": [-1.0, 0.0, 1.0], "stress_GPa": [-3.15, 0.0, 3.02], "volume_change_per_unit_strain": 0.52, "band_gap_eV": [3.206, 3.225, 3.166], "rise_of_the_valence_top_beyond_its_mean_slope_meV": [39, 0, 36], "charge_0": {"direction": ["[1 0 0]", null, "[0 1 0]"], "change_in_formation_energy_meV": [38, 0, -136], "mean_distance_from_Si_to_its_4_nearest_Ga_Å": [2.241, 2.246, 2.25]}, "charge_-1": {"change_in_formation_energy_meV": [66, 0, -144], "mean_distance_from_Si_to_its_4_nearest_Ga_Å": [2.194, 2.198, 2.201]}, "(0/-1)_above_the_valence_band_eV": [1.836, 1.807, 1.799]}}, "run_times": ["HSE06 relaxation and search for lower states of the perfect supercell, in the DFT code (300 atoms): 44 s on one H100.", "HSE06 relaxation and search for lower states, in the DFT code, 2 runs (300 atoms): 53 to 79 s each on one H200.", "HSE06 relaxations and searches for lower states under strain of the perfect supercell, in the DFT code, 4 runs (300 atoms): 83 to 145 s each on one H200.", "HSE06 relaxations and searches for lower states under strain, in the DFT code, 2 runs (300 atoms): 294 to 428 s each on one H200.", "HSE06 relaxation and search for lower states, in the DFT code (300 atoms): 48 s on one H100.", "DD-r²SCAN relaxation and search for lower states of the perfect supercell, in the DFT code (300 atoms): 58 s on one H200.", "DD-r²SCAN relaxation and search for lower states, in the DFT code (300 atoms): 76 s on one H100.", "DD-r²SCAN relaxation and search for lower states, in the DFT code (300 atoms): 64 s on one H200.", "r²SCAN relaxation and search for lower states of the perfect supercell, in the DFT code (300 atoms): 103 s on 32 vCPUs (AMD EPYC).", "r²SCAN relaxation and search for lower states, in the DFT code, 2 runs (300 atoms): 138 to 328 s each on 32 vCPUs (AMD EPYC)."]}